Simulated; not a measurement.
{"formula": "BaRhAl9", "space_group": "P6_3/mmc", "property": "Bader charges", "method": {"name": "r²SCAN, with Bader's analysis of the density", "program": "our DFT code", "known_error": "In our tests on over 100 crystals, our DFT code's and VASP's mean charges of an element differed by 0.01 e in the median, and by about 0.3 e at most, in perchlorates, where our DFT code's match a calculation with all the electrons."}, "notes": ["Sites are numbered by element in the order of the structure's list, and are given only where an element's atoms differ by 0.05 e or more.", "A Bader charge is not an oxidation state: in a salt it's usually smaller, and in an alloy it also counts how the atoms share the space.", "Our own script averages the atoms' charges, and gives any maximum of the density on a bond between two like atoms of a non-metal or metalloid to those atoms.", "Electrons between the atoms, as in an electride, count as an atom's unless the density has a maximum there."], "structure": {"cell": {"a": 7.582, "c": 8.356}, "sites": [["Ba", "2b", 0, 0, 0.25], ["Rh", "2c", "1/3", "2/3", 0.25], ["Al", "6h", 0.5259, 0.0518, 0.25], ["Al", "12k", 0.2107, 0.4214, 0.0118]], "relaxed_in": "r²SCAN", "starting_structure": "a guess, made by putting other elements into another crystal's structure, and relaxing or resizing it with learned potentials"}, "values": {"mean_charges_e": {"Ba": 1.12, "Rh": -4.82, "Al": 0.41}, "charges_of_unlike_sites_e": {"Al1": 0.56, "Al2": 0.34}, "mean_basin_volumes_Å3": {"Ba": 25.8, "Rh": 36.9, "Al": 16.1}}, "ground_state": {"method": "r²SCAN", "program": "our DFT code", "energy_above_hull_meV_per_atom": 6, "magnetic_order": "none"}, "run_times": {"this_property": ["Our DFT code, r²SCAN single point with Bader charges (22 atoms, 294 k-points): 18 s on 16 vCPUs (AMD EPYC)."]}}